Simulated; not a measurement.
{"film": "amorphous In–Ga–Zn oxide (In:Ga:Zn = 1:3:2)", "defect": "a doubly ionised oxygen vacancy", "series": "Oxygen vacancies in whole cells of amorphous In–Ga–Zn oxides, from film to film", "method": "Plane-wave PAW DFT in our DFT code, at the one k-point (¼, ¼, ¼) and at the film's own fixed lattice. r²SCAN found the structures, with the middle of a smooth cutoff at 330 eV in the searches and then at 540 eV. HSE06, DD-PBE0 and HISS are single points at those structures, at 510 eV. DD-PBE0 has 1/ε∞ = 0.294 of exact exchange, by the film's calculated ε∞, and HISS is a double range-separated hybrid. An even number of electrons was relaxed without spin, and then tested for a lower magnetic state in r²SCAN, but not in the hybrids. \"HSE06, relaxed\" has each structure converged again in HSE06. The search alone was at the k-point (½, ½, ½). A site is named by the metals about its O in the perfect film. A vacancy's site is the O's place that is left over when all O are matched to those by the least movement. The vacancy was relaxed at every O, and again with each near O halfway into it. Further starts came from a learned potential, which relaxed nine hard shakes at every O, and annealed the 16 lowest sites for 16 ps at up to 900 K. The neutral vacancy was relaxed at every O and about the lowest ionised forms, with metals drawn together, but had no anneal of its own, which may raise the level. A neutral form counts only if it keeps its electrons, though one that gives them to the conduction band may lie lower. A minimum or a hop wasn't kept if its atoms that move over 0.5 Å (16 or more, for a neutral form) form a chain across the cell, and so join their own images. A glass can relax for good when it's disturbed. So at low or limiting minima the defect was undone and the film relaxed, and any gain of over 0.05 eV was added back there, and at each minimum that is nearer to that film than to the first. That test can miss a gain, so a low site may still owe some of its depth to one. It can also find a gain that a form hadn't taken, which puts that form too high. A vacancy's O was put back in its own place and in other holes, 24 of them for the lowest sites. Hops between those minima were then tried in rounds, the likeliest to carry the flow first, by nudged elastic bands, and each saddle was converged and relaxed down both sides. It gets the lesser of their gains, and lies no lower than either. A converged elastic band also joins its own ends, at its top, and a low one that failed to was run longer, with twice the images. A band can step over a narrow saddle or a gain, or pass through a minimum or a hop that spans the cell, and so may join its ends too low. A minimum's chain across the cell was counted from the first film. But once the search had ended, up to two refused minima of charge +2 were tested further, if they lay over 0.05 eV under the lowest and had no chain as counted from a film that had relaxed for good. Each was kept if it stayed that low after more tests for a gain, and also after allowing for its change against plain vacancies in a cell four times as large. A gain that those tests found was also added back at any kept minimum that is nearer to its film than to every earlier one. The long-range barrier is the top of the lowest way that was found from a site to its own periodic image, over the cell's lowest site, without the zero-point energy. The diffusivity D is that of one defect in equilibrium on the whole periodic network, as the mean of three axes. The search aims at the lowest way in any direction, so D is often that of one channel, which repeats from cell to cell. Rates are from harmonic transition-state theory with quantum modes and no thermal expansion, times Skodje and Truhlar's tunnelling factor for a parabolic barrier. A prefactor is one saddle's rate divided by exp(−barrier/kT), so it includes the zero-point energy, which the barrier leaves out. Every method's rate has r²SCAN's prefactor, in which any other mode within 15 cm⁻¹ of zero counts as 15. The modes are the whole cell's, at the search's settings. A site's share of the time includes its vibrations' free energy, and a rate from the lowest site counts only for that site's share. Only the sites and saddles that matter most were converged at 540 eV, and have their own hybrids and modes. The rest keep the search's energies, moved as those moved on average, though a hybrid can reorder them by a few tenths of an eV. A linear fit of ours, of the hybrids' energies to interatomic distances, then picked any further minima of charge +2 that a hybrid might put under the lowest, and up to three of those were converged too. One was passed over if it lay in another relaxed film, or if its own or a neighbour's undoing showed a gain in r²SCAN, or by that fit one of over half its depth in a hybrid. No value is the fit's. It also picked saddles to converge, where their assumed heights made a hybrid's way across seem too low or too high. A step's free energy is never taken as lower than that of either end. Where unconverged minima more than halved D in that way, the weightiest were converged too. A missed hop would make D too low, and a missed deeper site too high. A real film also has rarer and deeper sites than one cell, and other defects that trap, so fewer defects should move more slowly there. A formation energy has the Fermi level at the same method's conduction edge, with the atoms at rest, counts O from ½O₂ and H from ½H₂, and has Kumagai and Oba's correction for a charge's images, as the mean over the cell's converged structures at that charge. The level is the Fermi level at which the lowest forms that were found at the two charges tie, wherever they lie in the cell. It's counted from that edge, so one in the gap is negative. D is the vacancy's, as the net flow of O that it carries, and not a tracer's. D at the edge is for the Fermi level at the conduction edge, if the ionised vacancy freely becomes the cell's lowest neutral one, which is assumed not to move. That one's hops would raise it, and a lower neutral form would lower it. It leaves out the charge +1, and the change in vibrations between those two. In, Ga and Zn count as bonded to O within 2.65, 2.35 and 2.5 Å, and to H within 2.45, 2.2 and 2.25. A bond to O is broken or made if it passes that by 0.15 Å on both sides.", "film's_making": "The film is modelled by 8 cubic, periodic and stoichiometric cells of 168 atoms, with no surface and no hydrogen of their own. A learned potential cooled each from a melt, at 10 K/ps from 1,900 to 700 K, at no pressure. r²SCAN relaxed the cells to zero pressure, though a cube keeps a shear stress of about 1 GPa, and aged them: it put a vacancy (neutral, and +2) or a proton at each O, or a hydride beside each metal atom, relaxed, undid that and relaxed again, and kept any form that was over 0.04 eV lower with no O–O or metal–metal bond. A wider search can still find lower ones. A sputtered or ALD film isn't made so, and its structure may differ.", "known_errors": "An ionised vacancy's change fills much of so small a cell, so one cell's figures are rough. In six cells of different compositions, r²SCAN's search went on with more starts at every O, about 65% more hops and a longer anneal at 1,000 K. That found a lower way across in three, by 0.10 to 0.32 eV, and moved the barrier by 0.13 eV (root mean square; 9%) and D at 300 °C by 0.9 of a decade. In 12 cells the lowest site and the two weightiest saddles were converged again in a cell eight times as large, in r²SCAN at the lower cutoff and with no new search. The heights of 19 saddles moved by 0.27 eV (root mean square; 19% of the mean barrier), and by up to 0.8, while 5 didn't converge. None of those cells was of lowered density. A minimum that is nearer to several relaxed films than to the first takes the greatest of their gains, which may be too much. At the search's own sites every method takes r²SCAN's gain, which the lowest has in about a third of the cells. Some of a site's depth in a hybrid may be a gain of the film's that r²SCAN lacks. The remaining tests were of single hops in such films. At the full cutoff and with opposite finite differences, 12 hops' r²SCAN prefactors moved by 0.08 of a decade (root mean square; 20%), but the harmonic approximation itself wasn't tested. At the same structures, 31 r²SCAN barriers differed in VASP by 0.05 eV (root mean square; 6%). Against the RPA at the same structures, 36 barriers of defects with H were on average 12% lower in r²SCAN, and 7 to 8% in HSE06 and DD-PBE0, while HISS's scattered by 12%. For 24 of bare vacancies, the root mean square difference was 5% in HSE06 and DD-PBE0, 10% in r²SCAN and 14% in HISS.", "lab_check": "We found no measured barrier or rate that is known to be this defect's, so these values are unchecked. Models of films' anneals and transistors' drift that were built on like calculations have missed their tests against measurements.", "cell": {"name": "cell 5", "atoms": "In12 Ga36 Zn24 O96", "side_Å": 12.89, "film's_density_g/cm³": 5.48, "defects_per_cm³": "5e+20"}, "search": "720 relaxations and 630 tried hops gave 610 minima and 365 saddles that were kept. Of those, 3 sites and 12 tops were converged at 540 eV and kept, which in r²SCAN at 300 °C have 94% of the defect's time and 89% of the resistance. The main ones are given.", "lowest_sites": [{"site": "O 116 (GaZn2)", "film's_change": {"furthest_move": "O by 2.14 Å", "move_over_0.5_Å": "6 O, 1 Ga and 3 Zn", "bonds_broken": "1 In–O, 2 Ga–O and 2 Zn–O", "bonds_made": "2 In–O, 4 Ga–O and 4 Zn–O"}, "over_the_lowest_eV": {"r²SCAN": 0.0, "HSE06": 0.0, "DD-PBE0": 0.0, "HISS": 0.0, "HSE06, relaxed": 0.01}, "share_of_the_defect's_time_in_r²SCAN": {"100 °C": "40%", "400 °C": "33%"}}, {"site": "O 116 (GaZn2)", "film's_change": {"furthest_move": "O by 2.13 Å", "move_over_0.5_Å": "7 O, 1 Ga and 4 Zn", "bonds_broken": "2 In–O, 2 Ga–O and 3 Zn–O", "bonds_made": "2 In–O, 4 Ga–O and 5 Zn–O"}, "over_the_lowest_eV": {"r²SCAN": 0.0, "HSE06": 0.0, "DD-PBE0": 0.0, "HISS": 0.0, "HSE06, relaxed": 0.0}, "share_of_the_defect's_time_in_r²SCAN": {"100 °C": "60%", "400 °C": "51%"}}], "lowest_way_across_in_r²SCAN": {"steps": 13, "sites": "O 126 (Ga3), O 73 (InGa2), O 98 (InGaZn2), O 90 (InGaZn), O 161 (Ga3Zn), O 126 (Ga3)"}, "limiting_steps": [{"step": "the film rearranges about the defect", "top": "a saddle", "sites": ["Ga3"], "O_moves_Å": 1.07, "film's_change": {"furthest_move": "O by 1.07 Å", "move_over_0.5_Å": "3 O, 1 Zn and 1 Ga", "bonds_broken": "2 Ga–O and 1 Zn–O", "bonds_made": "1 Ga–O and 1 Zn–O"}, "moving_O's_metals": "Ga at 1.82 Å (4 O), Zn at 1.86 Å (3 O)", "atoms_within_3.5_Å_of_the_moving_O_xyz": "O 0.00 0.00 0.00; Ga -1.20 1.10 0.80; Zn 0.33 -0.32 -1.80; Ga 1.59 -1.72 0.56; O 0.02 -2.77 0.33; O 2.02 -0.61 1.93; O -0.46 1.62 2.43; O -2.01 2.21 -0.42; Zn 0.55 -0.06 2.97; O 2.44 -1.64 -1.17; O -0.95 -1.36 -2.79; O -2.91 0.26 1.48; O -0.92 -1.46 2.82; O 1.67 0.29 -3.03", "imaginary_wavenumber_cm⁻¹": 35, "over_the_lowest_site_eV": {"r²SCAN": 1.59, "HSE06": 1.63, "DD-PBE0": 1.72, "HISS": 1.82, "HSE06, relaxed": 1.64}, "prefactor_from_r²SCAN's_lowest_site_THz": {"100 °C": 72.0, "200 °C": 60.0, "300 °C": 55.0, "400 °C": 52.0}, "share_of_the_network's_resistance_in_r²SCAN": {"100 °C": "44%", "400 °C": "14%"}, "sets_the_barrier_in": ["r²SCAN"]}, {"step": "O moves into the vacancy", "top": "a saddle", "sites": ["InGa2", "Ga3"], "O_moves_Å": 1.2, "film's_change": {"furthest_move": "O by 1.64 Å", "move_over_0.5_Å": "4 O and 1 Ga", "bonds_broken": "1 In–O and 1 Ga–O", "bonds_made": "2 In–O and 1 Ga–O"}, "moving_O's_metals": "Ga at 1.81 Å (4 O), Zn at 1.93 Å (5 O), In at 2.53 Å (7 O)", "atoms_within_3.5_Å_of_the_moving_O_xyz": "O 0.00 0.00 0.00; Ga -0.65 0.11 1.68; Zn 1.33 -1.36 -0.31; In -2.18 -1.15 -0.56; O -0.43 -2.70 -0.66; O -1.57 0.00 -2.33; Ga 2.17 1.71 -0.58; O -2.44 -0.13 1.48; O 2.98 0.07 -0.40; O 0.06 -0.98 2.95; O -0.80 1.77 2.49; Zn -0.22 1.32 -2.88; O 1.83 2.58 0.96; O 1.14 2.43 -1.94; O 2.24 -2.18 1.28", "imaginary_wavenumber_cm⁻¹": 108, "over_the_lowest_site_eV": {"r²SCAN": 1.52, "HSE06": 1.55, "DD-PBE0": 1.6, "HISS": 1.6, "HSE06, relaxed": 1.57}, "prefactor_from_r²SCAN's_lowest_site_THz": {"100 °C": 47.0, "200 °C": 46.0, "300 °C": 46.0, "400 °C": 46.0}, "share_of_the_network's_resistance_in_r²SCAN": {"100 °C": "17%", "400 °C": "21%"}}, {"step": "O moves into the vacancy", "top": "a saddle", "sites": ["InGa2", "Ga3"], "O_moves_Å": 1.64, "film's_change": {"furthest_move": "O by 1.64 Å", "move_over_0.5_Å": "6 O, 1 Zn and 1 Ga", "bonds_broken": "1 In–O, 1 Ga–O and 1 Zn–O", "bonds_made": "2 In–O, 1 Ga–O and 1 Zn–O"}, "moving_O's_metals": "Ga at 1.80 Å (4 O), Ga at 1.82 Å (4 O)", "atoms_within_3.5_Å_of_the_moving_O_xyz": "O 0.00 0.00 0.00; Ga -1.22 1.00 -0.86; Ga 1.80 0.18 -0.18; O -1.58 -0.38 -1.99; O 1.81 1.86 0.58; In 0.32 -1.23 -2.45; O 2.67 -0.94 0.94; Ga 1.12 1.76 2.27; O 2.43 0.08 -1.92; O -0.22 -2.90 -1.24; O -0.87 2.36 -2.05; O -2.72 1.98 -0.10", "imaginary_wavenumber_cm⁻¹": 120, "over_the_lowest_site_eV": {"r²SCAN": 1.67, "HSE06": 1.68, "DD-PBE0": 1.72, "HISS": 1.69, "HSE06, relaxed": 1.69}, "prefactor_from_r²SCAN's_lowest_site_THz": {"100 °C": 100.0, "200 °C": 110.0, "300 °C": 110.0, "400 °C": 110.0}, "share_of_the_network's_resistance_in_r²SCAN": {"100 °C": "7%", "400 °C": "22%"}}, {"step": "O moves into the vacancy", "top": "a saddle", "sites": ["Ga2Zn2", "Zn4"], "O_moves_Å": 1.96, "film's_change": {"furthest_move": "O by 1.96 Å", "move_over_0.5_Å": "5 O", "bonds_broken": "1 In–O and 2 Zn–O", "bonds_made": "1 Ga–O and 1 Zn–O"}, "moving_O's_metals": "Zn at 1.83 Å (3 O), Zn at 1.93 Å (4 O), Ga at 2.31 Å (5 O)", "atoms_within_3.5_Å_of_the_moving_O_xyz": "O 0.00 0.00 0.00; Zn -0.49 -1.73 0.34; Zn -0.32 1.41 1.28; Ga -0.10 0.49 -2.25; O 1.15 1.69 -1.55; Ga 2.52 0.83 -0.65; O 0.27 -1.24 -2.69; O -1.95 2.32 0.55; Ga 2.03 -1.18 2.04; O 0.44 -2.30 2.08; O 3.05 -0.19 0.81; O -1.90 0.86 -2.43; Zn -2.76 1.40 -0.86; O 1.00 2.87 1.20; O -1.89 -2.90 0.08", "imaginary_wavenumber_cm⁻¹": 99, "over_the_lowest_site_eV": {"r²SCAN": 1.65, "HSE06": 1.61, "DD-PBE0": 1.65, "HISS": 1.62, "HSE06, relaxed": 1.62}, "prefactor_from_r²SCAN's_lowest_site_THz": {"100 °C": 6.4, "200 °C": 7.1, "300 °C": 7.5, "400 °C": 7.8}, "share_of_the_network's_resistance_in_r²SCAN": {"100 °C": "1%", "400 °C": "2%"}, "sets_the_barrier_in": ["HSE06", "DD-PBE0", "HSE06, relaxed"]}, {"step": "the film rearranges about the defect", "top": "a saddle", "sites": ["GaZn2"], "O_moves_Å": 1.36, "film's_change": {"furthest_move": "O by 1.36 Å", "move_over_0.5_Å": "2 O, 2 Zn and 1 In", "bonds_broken": "1 In–O, 1 Ga–O and 1 Zn–O", "bonds_made": "3 Zn–O"}, "moving_O's_metals": "Ga at 1.79 Å (4 O), Ga at 1.86 Å (4 O)", "atoms_within_3.5_Å_of_the_moving_O_xyz": "O 0.00 0.00 0.00; Ga 0.35 -0.38 -1.71; Ga -0.46 1.79 -0.19; O -0.54 1.43 -2.12; O -1.40 2.12 1.33; O 1.33 0.43 2.52; Ga 2.53 0.76 1.17; Zn -2.90 -0.29 -0.37; O 1.92 -1.35 -1.86; O 3.05 0.87 -0.60; O 0.72 3.15 -0.54; Zn -2.09 0.66 2.50; O -2.95 -0.63 1.44; Ga 0.60 -1.15 3.22", "imaginary_wavenumber_cm⁻¹": 111, "over_the_lowest_site_eV": {"r²SCAN": 1.57, "HSE06": 1.56, "DD-PBE0": 1.63, "HISS": 1.74, "HSE06, relaxed": 1.55}, "prefactor_from_r²SCAN's_lowest_site_THz": {"100 °C": 38.0, "200 °C": 36.0, "300 °C": 35.0, "400 °C": 34.0}, "share_of_the_network's_resistance_in_r²SCAN": {"100 °C": "0%", "400 °C": "0%"}, "sets_the_barrier_in": ["HISS"]}], "long-range_barrier_eV": {"r²SCAN": 1.59, "HSE06": 1.61, "DD-PBE0": 1.65, "HISS": 1.74, "HSE06, relaxed": 1.62}, "its_range_across_methods": {"eV": 0.15, "percent_of_their_mean": 9}, "that_barrier_plus_the_lowest_site's_formation_energy_eV": {"r²SCAN": 4.18, "HSE06": 4.52, "DD-PBE0": 5.52, "HISS": 5.59, "HSE06, relaxed": 4.57}, "plainly_relaxed_vacancies_over_the_lowest_site_in_r²SCAN_eV": {"least": 0.24, "median": 1.79}, "level_(+2/0)_between_the_lowest_forms,_from_the_conduction_edge_eV": {"r²SCAN": 0.06, "HSE06": -0.18, "DD-PBE0": -0.59, "HISS": -0.33, "HSE06, relaxed": -0.21}, "diffusivity": {"100 °C": {"log10_of_D_in_cm²/s": {"r²SCAN": -22.1, "HSE06": -22.8, "DD-PBE0": -23.7, "HISS": -24.4, "HSE06, relaxed": -22.8}, "range_in_decades": 2.3, "log10_of_D_at_the_edge": {"r²SCAN": -22.1, "HSE06": -27.3, "DD-PBE0": -39.1, "HISS": -33.2, "HSE06, relaxed": -28.2}}, "200 °C": {"log10_of_D_in_cm²/s": {"r²SCAN": -17.6, "HSE06": -18.2, "DD-PBE0": -18.8, "HISS": -19.4, "HSE06, relaxed": -18.1}, "range_in_decades": 1.8, "log10_of_D_at_the_edge": {"r²SCAN": -17.6, "HSE06": -21.6, "DD-PBE0": -30.9, "HISS": -26.3, "HSE06, relaxed": -22.3}}, "300 °C": {"log10_of_D_in_cm²/s": {"HSE06": -15.1, "DD-PBE0": -15.7, "HISS": -16.2, "HSE06, relaxed": -15.0}, "range_in_decades": 1.6}, "400 °C": {"log10_of_D_in_cm²/s": {"r²SCAN": -12.6, "HSE06": -13.0, "DD-PBE0": -13.5, "HISS": -13.9, "HSE06, relaxed": -12.9}, "range_in_decades": 1.3, "log10_of_D_at_the_edge": {"r²SCAN": -12.6, "HSE06": -15.2, "HISS": -18.7, "HSE06, relaxed": -15.7}}}, "Arrhenius_fit_of_D": {"activation_energy_eV": {"r²SCAN": 1.58, "HSE06": 1.64, "DD-PBE0": 1.7, "HISS": 1.74, "HSE06, relaxed": 1.65}, "log10_of_D0_in_cm²/s": {"r²SCAN": -0.7, "HSE06": -0.7, "DD-PBE0": -0.8, "HISS": -0.9, "HSE06, relaxed": -0.5}}, "notes": ["The defect was undone at 51 minima of charge +2, and gains of up to 0.22 eV were added back at 9 of all 610."], "run_times": ["rough r²SCAN relaxations of a search, in our DFT code, 184 runs (168 atoms): 63 to 1,387 s each on 4 vCPUs (AMD EPYC, Intel Xeon).", "rough r²SCAN searches for saddles, from guesses or nudged elastic bands, with their descents, in our DFT code, 214 runs (167 atoms): 316 to 5,218 s each on 4 vCPUs (AMD EPYC, Intel Xeon).", "r²SCAN relaxation and single point, in our DFT code, 4 runs (167 atoms): 177 to 276 s each on 8 vCPUs (AMD EPYC, Intel Xeon).", "single points in HSE06, DD-PBE0, HISS, with the search for lower states, in our DFT code, 11 runs (167 atoms): 586 to 1,329 s each on 16 vCPUs (AMD EPYC, Intel Xeon).", "HSE06 relaxation and single point, in our DFT code, 3 runs (167 atoms): 458 to 830 s each on 16 vCPUs (AMD EPYC).", "the whole cell's rough r²SCAN force constants, by finite differences, in our DFT code, 9 runs (167 atoms): 5,949 to 15,355 s each on 4 vCPUs (AMD EPYC, Intel Xeon).", "r²SCAN saddle search and single point, in our DFT code, 11 runs (167 atoms): 189 to 419 s each on 8 vCPUs (AMD EPYC, Intel Xeon).", "HSE06 saddle search and single point, in our DFT code, 8 runs (167 atoms): 640 to 1,966 s each on 16 vCPUs (AMD EPYC, Intel Xeon).", "the whole cell's rough r²SCAN force constants, by finite differences, in our DFT code, 5 runs (167 atoms): 127 to 181 s each on one H100.", "single points in HSE06, DD-PBE0, HISS, with the search for lower states, in our DFT code, 4 runs (167 atoms): 41 to 53 s each on one H100.", "HSE06 relaxation and single point, in our DFT code (167 atoms): 23 s on one H100.", "the molecule O₂ in each method, in our DFT code (2 atoms): 68 s on one H200.", "HSE06 saddle search and single point, in our DFT code, 3 runs (167 atoms): 30 to 32 s each on one H100."]}